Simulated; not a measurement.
{"property": "nucleation of a metal on a surface: a small cluster, flat against heaped", "metal": "Ni", "atoms": 6, "substrate": "monolayer MoTe₂", "series": ["Ni clusters on monolayer MoTe₂, by the number of atoms", "Clusters of 6 atoms on monolayer MoTe₂, by the metal", "Clusters of 6 Ni atoms, by the substrate"], "slab": "It's one free-standing layer. Its cell has 48 atoms.", "method": "Plane-wave PAW DFT, with a dipole correction, a 2×2 k-mesh and 0.03 eV of Gaussian smearing, from which the energies are extrapolated to none. r²SCAN+rVV10 (cutoff 510 eV) chose the structures. PBEsol (420 eV) and rev-vdW-DF2 (420 eV) relaxed those again wherever they give a value, with no wider search. Each of these has its own lattice constant. HSE06+D3(BJ) (420 eV) gives single points on r²SCAN+rVV10's structures. In the DFT code each final energy had a search for lower electronic states with collinear spins, which doesn't try every magnetic order. There is no spin–orbit, zero-point or thermal term, and no vibrations were calculated. The free atom is in each method's lowest state, which needn't be the real atom's.", "search": "The learned potentials PET-MAD-S v1.6.0 and PET-OMat-S v1.0.0 (with D3) and a third one relaxed 578 random, grown and altered starts, some of them as deep as the lone adatom, and any that split or came within 4.3 Å of its periodic image was dropped. r²SCAN+rVV10 at 450 eV on a 1×1 k-mesh shifted off Γ began to relax 24 of their low structures, and went on with 5, of which 4 had the full settings. A potential also chose some of the relaxations' steps, but every structure here ends on DFT's own forces (at most 0.06 eV/Å, or 0.08 in the other relaxed methods). PBEsol's values for the flat cluster of 6 are from another structure, which another search had chosen, and which is 0.11 eV lower in that method. The flat cluster was relaxed from a structure that another search had found. The heaped cluster was relaxed from a structure that another search had found.", "definitions": "A cluster is heaped if an atom sits on top of others, or stands over 1.2 Å above one and clearly further from the slab, so an upright one counts. Any other is called flat, and can be tilted, puckered or even three-dimensional. Either may be a saddle. One under which a bond of the slab has parted counts apart, as reacted. Reactions, alloying and defects weren't searched for. But for their difference, the energies are of the lower of flat and heaped, and a positive binding is a gain.", "known_errors": "This method missed our own marks against measurements. In r²SCAN+rVV10, dimers' binding on metals had a median error of 47% (0.09 eV; always guessing the measured median gives 34%), too strong in 6 of 14, with the right sign in 10 of 11 changes over 0.1 eV. Lone atoms' binding, nearly all on metals, had a median error of 26% (0.53 eV; always guessing the measured median gives 15%), too strong in 21 of 26, with the right sign in 48 of 62 changes over 0.1 eV. Whether the flat cluster of six is the lower gave the observed wetting in 50 of 59 pairs, and wrongly said 'wets' in 9 and 'does not wet' in 0, while guessing that metals alone are wetted gets 50. No nitride, silica or passivated face was among these. A search of twice the effort from another seed, on 25 random pairs of this sort, ended over 0.1 eV lower for 8 of 129 structures and as much higher for 1 (by at most 1.2 eV, or 11% of that one's binding against free atoms). It found 6 forms that the first hadn't, and missed 3. With a denser mesh (and a metal one layer thicker) or a wider sheet, the binding per atom of 12 clusters of four against free atoms moved by at most 0.09 eV (2%). Heaped less flat moved by at most 0.11 eV (10% of its mean size), but for one case whose new search missed the lowest heap, by 2.0 eV.", "doubts": ["Some of these results are doubtful; see the notes after them."], "note": "Its flat form's atoms differ in height by 3.5 Å, so that form isn't a level layer. Its heaped form reaches 1.6 Å deeper than the flat one, into the surface or a hollow of it, and so isn't a mound on top.", "energies_eV": {"heaped less flat, for the whole cluster (positive if flat is lower)": {"r²SCAN+rVV10": -1.04, "PBEsol": -1.15, "rev-vdW-DF2": -0.91, "HSE06+D3(BJ)": -0.33}, "binding per atom, against lone adatoms": {"r²SCAN+rVV10": -0.62, "PBEsol": -0.56, "rev-vdW-DF2": -0.57, "HSE06+D3(BJ)": -0.61}, "binding of the last atom, against a lone adatom": {"r²SCAN+rVV10": 0.01, "PBEsol": -0.12, "rev-vdW-DF2": -0.17}, "energy per atom over the bulk metal": {"r²SCAN+rVV10": 1.53, "PBEsol": 1.44, "rev-vdW-DF2": 1.43}, "binding per atom, against free atoms": {"r²SCAN+rVV10": 3.32, "PBEsol": 4.01, "rev-vdW-DF2": 3.45, "HSE06+D3(BJ)": 2.56}, "binding against two clusters, of 4 and 2 atoms": {"r²SCAN+rVV10": -2.18, "PBEsol": -1.97, "rev-vdW-DF2": -1.99, "HSE06+D3(BJ)": -1.63}, "binding against two clusters, of 3 and 3 atoms": {"r²SCAN+rVV10": -2.54}}, "agreement_on_the_sign": {"heaped less flat, for the whole cluster (positive if flat is lower)": "all 4 methods agree", "binding per atom, against lone adatoms": "all 4 methods agree"}, "reacted_over_the_lowest_intact_in_r²SCAN+rVV10_eV": -4.83, "structures_in_r²SCAN+rVV10": {"surface_cell_ang": [[14.16, 0.0], [7.08, 12.26]], "flat": {"shape": "three-dimensional", "raised_atoms": 0, "distances_between_neighbours_ang": [2.2, 2.28, 2.34, 2.39, 2.39, 2.4, 2.41, 2.8, 2.8], "each_atom's_nearest_in_the_slab_ang": ["Mo 2.38, Mo 2.38, Mo 2.47, Te 2.51, Te 2.51, Te 2.53", "Te 2.68", "Te 2.40, Te 2.41, Te 2.44, Mo 2.75", "Te 2.54", "Te 2.41, Te 2.41, Te 2.43, Mo 2.74", "Te 2.49"], "heights_over_the_clean_slab's_highest_atom_but_H_ang": [-0.91, 2.59, 1.03, 2.48, 1.02, 2.44], "largest_move_of_a_slab_atom_but_H_ang": 0.35, "bader_charge_e": -0.21, "atoms'_Hirshfeld_moments_muB": [0.0, 0.8, 0.0, 0.8, 0.0, 0.6], "moment_of_the_cell_muB": 2.0, "highest_filled_and_lowest_empty_level_on_the_mesh_from_the_vacuum_eV": [-4.33, -3.97], "binding_within_the_cluster_lifted_off_and_frozen_eV": 12.27, "binding_of_that_frozen_cluster_to_the_slab_eV": 6.61, "distance_to_its_periodic_image_ang": 10.6, "atoms_from_its_middle_ang": ["Ni 0.19 0.11 -2.35", "Ni -0.81 -0.48 1.15", "Ni -1.51 1.19 -0.41", "Ni 1.46 -0.41 1.04", "Ni 0.28 -1.92 -0.42", "Ni 0.39 1.52 1.00"], "nearest_slab_atoms_ang": ["Mo -1.72 1.27 -3.16", "Mo 0.25 -2.13 -3.15", "Te -1.79 -1.04 -1.28", "Te 0.25 -4.15 -1.32", "Te -3.46 2.29 -1.32", "Te 2.27 -0.86 -1.33", "Te 0.39 2.40 -1.33", "Mo 2.21 1.28 -3.17", "Te -1.50 -0.87 -4.87", "Te 1.98 -0.89 -4.88", "Te 0.23 2.15 -4.89"]}, "heaped": {"shape": "three-dimensional", "raised_atoms": 2, "distances_between_neighbours_ang": [2.28, 2.36, 2.38, 2.38, 2.38, 2.44, 2.44, 2.44], "each_atom's_nearest_in_the_slab_ang": ["Te 2.42, Te 2.42, Te 2.42, Mo 2.77, Mo 2.77, Mo 2.77", "Te 2.41, Te 2.41, Te 2.41, Mo 2.43, Mo 2.43, Mo 2.43", "Te 2.39, Te 2.42, Te 2.42", "Te 2.39, Te 2.42, Te 2.42", "Te 3.11, Te 3.11, Te 3.11", "Te 2.39, Te 2.42, Te 2.42"], "heights_over_the_clean_slab's_highest_atom_but_H_ang": [-0.2, -2.48, 1.04, 1.04, 2.16, 1.04], "largest_move_of_a_slab_atom_but_H_ang": 0.38, "bader_charge_e": -0.65, "atoms'_Hirshfeld_moments_muB": [0.2, 0.0, 0.2, 0.2, 1.0, 0.2], "moment_of_the_cell_muB": 2.0, "highest_filled_and_lowest_empty_level_on_the_mesh_from_the_vacuum_eV": [-4.31, -4.01], "binding_within_the_cluster_lifted_off_and_frozen_eV": 11.49, "binding_of_that_frozen_cluster_to_the_slab_eV": 8.42, "distance_to_its_periodic_image_ang": 10.5, "atoms_from_its_middle_ang": ["Ni 0.00 0.00 -0.63", "Ni 0.00 0.00 -2.91", "Ni -1.82 1.05 0.61", "Ni 0.00 -2.10 0.61", "Ni 0.00 0.00 1.72", "Ni 1.82 1.05 0.61"], "nearest_slab_atoms_ang": ["Te 3.75 2.16 -0.28", "Te -3.74 2.16 -0.28", "Te 0.00 -4.32 -0.28", "Te -1.87 -1.08 -3.98", "Te 1.87 -1.08 -3.98", "Te 0.00 2.16 -3.98", "Te -2.07 -1.19 -0.26", "Te 0.00 2.39 -0.26", "Te 2.07 -1.19 -0.26", "Mo 0.00 -2.31 -2.16", "Mo -2.00 1.15 -2.16", "Mo 2.00 1.15 -2.16"]}, "reacted": {"shape": "three-dimensional", "distances_between_neighbours_ang": [2.36, 2.36, 2.36, 2.43, 2.44, 2.45, 2.46, 2.51, 2.62, 3.06], "each_atom's_nearest_in_the_slab_ang": ["Te 2.48, Te 2.51, Mo 2.58, Te 2.62, Mo 2.69", "Mo 2.49, Te 2.50, Te 2.52, Te 2.52", "Mo 2.47, Te 2.53, Te 2.57, Mo 2.60, Te 2.63, Mo 2.72", "Te 2.52, Te 2.52, Te 2.54, Te 2.61, Mo 2.64, Mo 2.67", "Te 2.51, Te 2.54, Mo 2.64, Te 2.80", "Mo 2.37, Mo 2.39, Te 2.47, Mo 2.54, Te 2.66"], "heights_over_the_clean_slab's_highest_atom_but_H_ang": [0.36, 0.37, -1.68, -1.64, 0.35, -1.21], "slab_bonds_parted": {"Mo–Te": 5}, "largest_move_of_a_slab_atom_but_H_ang": 2.44, "bader_charge_e": -0.4, "atoms'_Hirshfeld_moments_muB": [0.4, 0.5, 0.2, -0.2, 0.7, 0.0], "moment_of_the_cell_muB": 2.0, "highest_filled_and_lowest_empty_level_on_the_mesh_from_the_vacuum_eV": [-4.8, -4.53], "distance_to_its_periodic_image_ang": 10.0, "atoms_from_its_middle_ang": ["Ni 1.67 -0.63 0.93", "Ni -0.75 -0.78 0.95", "Ni -0.97 0.54 -1.10", "Ni -2.22 -1.58 -1.07", "Ni 0.26 1.36 0.92", "Ni 2.01 1.10 -0.63"], "nearest_slab_atoms_ang": ["Mo 2.86 -0.96 -1.46", "Mo 0.33 2.62 -1.40", "Te 2.31 3.23 0.58", "Te 0.45 -0.03 3.01", "Mo 0.41 -1.66 -1.07", "Te 2.30 -3.03 0.54", "Te -1.25 -3.23 0.71", "Te -2.84 0.13 -2.81", "Te -3.02 0.24 0.52", "Te -1.24 -3.00 -2.90", "Te 0.76 0.25 -2.94", "Te -1.30 3.34 0.68", "Mo 4.22 2.17 -1.29", "Te 4.15 0.19 0.66", "Mo -3.05 -4.11 -1.20", "Mo -2.94 2.39 -1.28", "Mo -4.84 -0.89 -1.24", "Te 2.38 3.25 -3.11", "Te -4.80 -2.96 0.56"]}}, "states_in_HSE06+D3(BJ)": {"flat": {"moment_of_the_cell_muB": 2.0, "highest_filled_and_lowest_empty_level_on_the_mesh_from_the_vacuum_eV": [-4.36, -3.58]}, "heaped": {"moment_of_the_cell_muB": 2.0, "highest_filled_and_lowest_empty_level_on_the_mesh_from_the_vacuum_eV": [-4.31, -3.84]}, "clean slab": {"band_edges_from_the_vacuum_on_a_3x3_mesh_through_Gamma_eV": [-5.21, -3.7]}, "D3's_part_of_heaped_less_flat_which_can_jump_with_coordination_eV": -0.24}, "lone_adatom": {"binding_against_the_free_atom_eV": {"r²SCAN+rVV10": 3.94, "PBEsol": 4.58, "rev-vdW-DF2": 4.02, "HSE06+D3(BJ)": 3.17}, "in_r²SCAN+rVV10": {"each_atom's_nearest_in_the_slab_ang": ["Mo 2.37, Mo 2.37, Mo 2.37, Te 2.47, Te 2.47, Te 2.47"], "heights_over_the_clean_slab's_highest_atom_but_H_ang": [-1.14], "largest_move_of_a_slab_atom_but_H_ang": 0.24, "bader_charge_e": -0.23, "atoms'_Hirshfeld_moments_muB": [0.0], "moment_of_the_cell_muB": 0.0, "highest_filled_and_lowest_empty_level_on_the_mesh_from_the_vacuum_eV": [-4.99, -3.99]}}, "free_atom's_unpaired_electrons": {"r²SCAN+rVV10": 2.0, "PBEsol": 2.0, "rev-vdW-DF2": 2.0, "HSE06+D3(BJ)": 2.0}, "bulk_metal_cohesive_energy_eV": {"r²SCAN+rVV10": 4.85, "PBEsol": 5.46, "rev-vdW-DF2": 4.88}, "clean_slab_in_r²SCAN+rVV10": {"band_edges_from_the_vacuum_on_a_3x3_mesh_through_Gamma_eV": [-5.07, -3.9]}, "other_runs": "Those of the lone adatom, the clean slab and the other references are in this pair's record of two atoms, and each smaller cluster's in its own.", "notes_on_the_results": {"doubts": ["The lone adatom lies 1.1 Å below the slab's highest atom but H, and so in the surface or a hollow of it.", "An atom of the flat cluster of 5 lies 0.9 Å below the slab's highest atom but H, and so in the surface or a hollow of it.", "An atom of the heaped cluster of 5 lies 0.8 Å below the slab's highest atom but H, and so in the surface or a hollow of it.", "An atom of the flat cluster lies 0.9 Å below the slab's highest atom but H, and so in the surface or a hollow of it.", "An atom of the heaped cluster lies 2.5 Å below the slab's highest atom but H, and so in the surface or a hollow of it.", "In r²SCAN+rVV10 the lone adatom has sunk into the surface, while 4 of the 6 atoms of the cluster that the energies use lie over 1.5 Å higher. So its bindings against lone adatoms include the cost of bringing those up, and don't say how atoms bind when they meet on top of the surface.", "With 2, 3, 4, 5 and 6 Ni a reacted structure lies lower in r²SCAN+rVV10, so the intact ones that the energies use are only metastable.", "The program questioned the state or energy of the free atom in rev-vdW-DF2 (unfinished_search)."]}, "run_times": ["relaxations with a learned potential, and not DFT, 5 runs (54 atoms): 1 to 19 s each on one shared H100.", "search for a cluster's structures on the learned potential PET-MAD-S v1.6.0 (54 atoms): 281 s on 8 vCPUs (AMD EPYC).", "search for a cluster's structures on the learned potential PET-OMat-S v1.0.0 (54 atoms): 279 s on 8 vCPUs (AMD EPYC).", "r²SCAN+rVV10 points of a first look at a cluster, in the DFT code, 10 runs (54 atoms): 114 to 257 s each on 8 vCPUs (AMD EPYC).", "r²SCAN+rVV10 points of a first look at a cluster (first steps chosen on PET-MAD-S v1.6.0, corrected to them), in the DFT code, 6 runs (54 atoms): 146 to 212 s each on 8 vCPUs (AMD EPYC).", "r²SCAN+rVV10 points of a first look at a cluster (first steps chosen on PET-OMat-S v1.0.0, corrected to them), in the DFT code, 6 runs (54 atoms): 130 to 192 s each on 8 vCPUs (AMD EPYC).", "r²SCAN+rVV10 points that relax a cluster (first steps chosen on PET-MAD-S v1.6.0, corrected to them), in the DFT code (54 atoms): 242 s on 8 vCPUs (AMD EPYC).", "r²SCAN+rVV10 points that relax a cluster (first steps chosen on PET-OMat-S v1.0.0, corrected to them), in the DFT code, 2 runs (54 atoms): 96 to 117 s each on 8 vCPUs (AMD EPYC).", "r²SCAN+rVV10 points that relax a cluster, with the search for lower states (first steps chosen on PET-MAD-S v1.6.0, corrected to them), in the DFT code (54 atoms): 665 s on 16 vCPUs (AMD EPYC).", "r²SCAN+rVV10 points that relax a cluster, with the search for lower states (first steps chosen on PET-OMat-S v1.0.0, corrected to them), in the DFT code, 2 runs (54 atoms): 533 to 1,483 s each on 16 vCPUs (AMD EPYC).", "search for a cluster's structures at the lone adatom's depth, on the learned potential PET-MAD-S v1.6.0, 2 runs (54 atoms): 165 to 166 s each on 16 vCPUs (AMD EPYC).", "search for a cluster's structures at the lone adatom's depth, on the learned potential PET-OMat-S v1.0.0, 2 runs (54 atoms): 109 to 135 s each on 16 vCPUs (AMD EPYC).", "r²SCAN+rVV10 points of a first look at a cluster (first steps chosen on PET-MAD-S v1.6.0, corrected to them), in the DFT code (54 atoms): 29 s on one H100.", "r²SCAN+rVV10 points of a first look at a cluster (first steps chosen on PET-OMat-S v1.0.0, corrected to them), in the DFT code (54 atoms): 24 s on one H100.", "r²SCAN+rVV10 points that relax a cluster (first steps chosen on PET-MAD-S v1.6.0, corrected to them), in the DFT code (54 atoms): 21 s on one H100.", "r²SCAN+rVV10 points that relax a cluster (first steps chosen on PET-OMat-S v1.0.0, corrected to them), in the DFT code (54 atoms): 21 s on one H100.", "r²SCAN+rVV10 points that relax a cluster, with the search for lower states (first steps chosen on PET-OMat-S v1.0.0, corrected to them), in the DFT code (54 atoms): 44 s on one H100.", "PBEsol points that relax a cluster, with the search for lower states (first steps chosen on PET-MAD-S v1.6.0, corrected to them), in the DFT code (54 atoms): 121 s on 16 vCPUs (AMD EPYC).", "rev-vdW-DF2 points that relax a cluster, with the search for lower states (first steps chosen on PET-MAD-S v1.6.0, corrected to them), in the DFT code (54 atoms): 441 s on 16 vCPUs (AMD EPYC 9755).", "HSE06+D3(BJ) single point of a cluster on its slab, with the search for lower states, in the DFT code, 2 runs (54 atoms): 9,518 to 10,771 s each on 32 vCPUs (AMD EPYC, Intel Xeon).", "r²SCAN+rVV10 single points of a cluster lifted off its slab, with the search for lower states, in the DFT code, 2 runs (6 atoms): 517 to 1,183 s each on 8 vCPUs (AMD EPYC).", "PBEsol points that relax a cluster, with the search for lower states (first steps chosen on PET-OMat-S v1.0.0, corrected to them), in the DFT code (54 atoms): 183 s on 16 vCPUs (AMD EPYC).", "rev-vdW-DF2 points that relax a cluster, with the search for lower states (first steps chosen on PET-OMat-S v1.0.0, corrected to them), in the DFT code (54 atoms): 376 s on 16 vCPUs (Intel Xeon).", "r²SCAN+rVV10 points that relax a cluster, with the search for lower states, in the DFT code, 2 runs (54 atoms): 37 to 71 s each on one H100.", "PBEsol points that relax a cluster, with the search for lower states, in the DFT code, 2 runs (54 atoms): 20 to 33 s each on one H100.", "rev-vdW-DF2 points that relax a cluster, with the search for lower states, in the DFT code, 2 runs (54 atoms): 27 to 39 s each on one H100.", "HSE06+D3(BJ) single point of a cluster on its slab, with the search for lower states, in the DFT code, 2 runs (54 atoms): 95 to 282 s each on one H100.", "r²SCAN+rVV10 single points of a cluster lifted off its slab, with the search for lower states, in the DFT code, 2 runs (6 atoms): 17 to 36 s each on one H100."]}